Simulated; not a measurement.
{"material": "Pm-3m HfRu(100) on Pnma SrV₂O₆(100)", "family": "metals on semiconductors and insulators", "design": {"substrate": "SrV2O6", "film": "HfRu", "fit": 1}, "method": "One abrupt interface between two stoichiometric slabs in vacuum, at 0 K, with the film strained to the substrate. Indices are on the axes of each space group's standard setting. Each crystal was relaxed beforehand in r²SCAN+rVV10 in VASP. The learned potential PET-MAD ranked its faces and endings, and with D3 chose the arrangement, and but for magnetic metals and some other magnets set the film's thinning and inner displacements and each slab's far face, which DFT holds as they are. r²SCAN+rVV10 in our DFT code (PAW, 480 eV, dipole correction) relaxed up to 6 Å on each side of the interface, and the same atoms of each slab alone, for up to three pairs of endings. The values are those of the pair with the highest work of separation less the cost of its two cuts, which is the potential's less what the bare slabs gain in DFT. Band edges are those of the unstrained bulk crystals in HSE06, plus any spin–orbit shift from r²SCAN in VASP, lined up by the atoms' potentials in each slab's middle, and followed to the interface along any field there.", "check_against_measurements": {"summary": "The barriers were compared with published measurements on 249 pairs, whatever face was measured and with a pair's two barriers related by its measured gap, and were 0.45 eV off for electrons and 0.53 for holes (root mean square), with the largest misses on wide gaps. Their differences between two substrates under one metal beat predicting none, though for electrons only narrowly without the gaps of over 5 eV, but those between two metals on one substrate didn't: they were 0.44 eV off against 0.38, though 70% of those measured at 0.2 eV or more had the right sign. The works were compared with those of 62 pairs, mostly from liquid drops on ceramics or glass and then raised by 28% (the median by which the solid metals' calculated surface energies exceed their liquids' measured surface tensions), and were 0.76 J/m² too high on average, most of all on nitrides, SiC and diamond, and their differences were worse than predicting none (1.04 against 0.54 J/m²). The dipole is unchecked. Where two metals' barriers were calculated to differ by 0.65 eV or more, the measured difference was typically a third of that, so a ranking of metals is the calculation's, and may not hold in real contacts. The 25 electron barriers that were calculated at 0.6 eV or less, with 1.5 eV or more for holes, were 0.5 eV too low on average. About a fifth of the library was added after this comparison: most of its magnets, ordered alloys and semimetals, every crystal of over 24 atoms, and those with Pr, Nd or a noble gas. Eleven electron barriers with those metals, seven of them Cr's, were then 0.77 eV off, or 0.43 without Cr on BN, which was 2.2 eV too low. Three more were stopped unfinished.", "properties": {"electron barrier": {"bar": "missed, with an error in a change of substrate of 0.63 eV, against a bar of 0.40 and 1.31 for predicting no change", "least_change_taken_as_resolved": "0.65 eV"}, "hole barrier": {"bar": "missed, with an error in a change of substrate of 0.80 eV, against a bar of 0.40 and 1.71 for predicting no change", "least_change_taken_as_resolved": "0.8 eV"}}, "failed": {"a barrier's change between two metals on one substrate": "an error of 0.44 eV, against a bar of 0.40 and 0.38 for predicting no change", "work of separation": "an error in a change of 1.04 J/m², against a bar of 0.45 and 0.54 for predicting no change"}}, "warnings": ["Only those faces of SrV₂O₆ that have small cells were tried, so it may have one of lower energy.", "Nothing tests how far the two crystals would react in time, or whether this interface could be grown. Other faces, endings or oxygen contents can give very different values."], "caution": "Some of these results are doubtful; see the notes after them.", "substrate": {"formula": "SrV2O6", "space_group": "Pnma", "lattice_lengths_A": [9.663, 3.646, 12.536], "face": "(100)", "cells_in_the_ending": 1, "outer_planes_before_relaxing": "O, VO at 1.8 Å, O at 2.0 Å, SrO at 2.8 Å (the cut goes through a plane of V₂O₃, and leaves it partly filled, with VO)", "on_the_relaxed_bare_face": "each element's outermost atom lies at a depth of 0.0 Å for O, 1.6 Å for V and 2.9 Å for Sr", "hse06_gap_eV": 4.21, "r2scan_rvv10_gap_without_spin_orbit_coupling_eV": 2.97, "spin_orbit_coupling_included": true, "bare_ionisation_energy_eV": 10.02, "bare_electron_affinity_eV": 5.82}, "film": {"formula": "HfRu", "space_group": "Pm-3m", "lattice_lengths_A": [3.219, 3.219, 3.219], "face": "(100)", "cells_in_the_ending": 1, "outer_planes_before_relaxing": "Hf, Ru at 1.6 Å", "on_the_relaxed_bare_face": "each element's outermost atom lies at a depth of 0.0 Å for Hf and 1.5 Å for Ru", "note": "The lattice lengths are the unstrained crystal's, and the bare levels the strained film's.", "bare_work_function_eV": 4.47}, "fit": "9 cells of HfRu(100) on 2 of SrV₂O₆(100), with [012] along [010], in 91.4 Å² and 216 atoms; the film is strained by +2.7% and −4.6% in the plane and +1.0% along its normal", "values": {"electron_barrier_eV": 0.34, "hole_barrier_eV": 3.87, "work_of_separation_J_per_m2": 3.34, "shortest_distance_across_A": 1.96, "interface_dipole_eV": -1.68}, "standard_errors": {"electron_barrier_eV": 0.2, "hole_barrier_eV": 0.2, "interface_dipole_eV": 0.2}, "definitions": {"electron_barrier_eV": "The substrate's conduction edge less the Fermi level.", "hole_barrier_eV": "The Fermi level less the substrate's valence edge.", "work_of_separation_J_per_m2": "The energy to part the interface into two relaxed slabs, with the film still strained.", "shortest_distance_across_A": "The shortest distance between an atom of the substrate and one of the film.", "interface_dipole_eV": "How far joining raises the film's levels against the substrate's, from where a common vacuum level puts them.", "standard_errors": "Rough allowances for tied endings, a field in a slab, charge in r²SCAN's bands or a semimetal's gap on the k-mesh. They aren't statistical, and leave out the method's own error."}, "search": ["the learned potential PET-MAD, with D3's dispersion, relaxed 32 placings of 2 pairs of endings, and has a work of separation of 3.49 J/m² for this one", "SrV₂O₆ ends, before relaxing and in one cell of its face, in O, VO at 1.8 Å, O at 2.0 Å, SrO at 2.8 Å (the cut goes through a plane of V₂O₃, and leaves it partly filled, with VO)", "HfRu ends, before relaxing and in one cell of its face, in Hf, Ru at 1.6 Å"], "other_endings": [], "bonding": "shortest distance across 1.96 Å (Hf–O, the film's atom first); contacts within 1.17 times their covalent radii and 0.7 Å of both atoms' shortest: Hf–O 19.7 per nm² at 1.96–2.66 Å, Hf–V 2.2 per nm² at 2.69–2.70 Å", "structure": {"cell_A": [[-7.292, 0.0, 0.0], [-3.646, -12.536, 0.0], [0.0, 0.0, 48.0]], "symbols": "O V O O O Sr O O V V O O O Sr O O O V V O O O Sr O O O V V O O O Sr O O O V V O O O Sr O O O V V O O O Sr O O O V V O O O Sr O O O V V O O Sr O O O V O O V O O O Sr O O V V O O O Sr O O O V V O O O Sr O O O V V O O O Sr O O O V V O O O Sr O O O V V O O O Sr O O O V V O O O Sr O O O V V O O Sr O O O V O Ru Hf Ru Hf Ru Hf Ru Hf Ru Hf Ru Hf Ru Hf Ru Hf Ru Hf Ru Hf Ru Hf Ru Hf Ru Hf Ru Hf Ru Hf Ru Hf Ru Hf Ru Hf Ru Hf Ru Hf Ru Hf Ru Hf Ru Hf Ru Hf Ru Hf Ru Hf Ru Hf Ru Hf Ru Hf Ru Hf Ru Hf Ru Hf Ru Hf Ru Hf Ru Hf Ru Hf", "substrate_atoms": 144, "positions_from_the_learned_potential_A": [[-4.56, -4.75, 7.31], [-4.56, -4.48, 8.86], [-4.56, -2.82, 9.16], [-6.38, -4.93, 9.29], [-4.56, -12.26, 9.93], [-6.38, -1.54, 10.25], [-4.56, -5.51, 10.74], [-4.55, -9.77, 10.95], [-6.38, -5.14, 11.21], [-4.56, -11.35, 11.32], [-6.38, -3.64, 11.8], [-6.38, -11.66, 11.84], [-4.56, -1.38, 12.09], [-4.56, -7.85, 12.56], [-6.38, -6.24, 12.52], [-4.56, -11.38, 13.4], [-6.38, -9.32, 13.49], [-4.56, -1.62, 13.72], [-6.38, -10.95, 13.76], [-4.56, -3.23, 14.04], [-6.38, -1.14, 14.05], [-4.56, -6.55, 14.72], [-6.38, -4.75, 14.99], [-6.38, -11.21, 15.41], [-4.56, -0.83, 15.6], [-4.56, -8.96, 15.82], [-6.38, -1.11, 16.08], [-4.56, -7.38, 16.19], [-6.38, -2.69, 16.45], [-6.38, -7.09, 16.67], [-4.56, -4.94, 16.87], [-4.56, -11.02, 17.28], [-6.38, -0.28, 17.56], [-4.56, -7.38, 18.24], [-6.38, -9.47, 18.29], [-4.56, -4.69, 18.52], [-6.38, -7.85, 18.58], [-4.56, -3.06, 18.82], [-6.38, -5.15, 18.87], [-4.56, -12.26, 19.55], [-6.38, -1.52, 19.82], [-6.38, -7.6, 20.24], [-4.56, -5.44, 20.43], [-4.56, -9.85, 20.65], [-6.38, -5.15, 20.91], [-4.56, -11.42, 21.02], [-6.38, -3.58, 21.29], [-6.38, -11.71, 21.5], [-4.56, -1.33, 21.7], [-4.56, -7.79, 22.12], [-6.38, -5.99, 22.39], [-4.56, -11.5, 23.17], [-6.4, -9.35, 23.04], [-4.56, -1.05, 23.35], [-6.38, -10.96, 23.31], [-4.5, -2.52, 24.17], [-6.38, -0.7, 23.9], [-4.6, -5.62, 24.1], [-6.37, -4.03, 23.91], [-6.35, -10.99, 25.2], [-4.57, -0.23, 26.09], [-4.42, -8.18, 24.75], [-6.4, -0.12, 26.15], [-4.5, -6.66, 25.4], [-6.42, -1.51, 27.75], [-6.28, -6.28, 25.83], [-4.61, -9.91, 26.44], [-10.49, -11.52, 27.75], [-4.56, -7.42, 27.5], [-6.74, -8.75, 27.96], [-6.38, -6.94, 27.56], [-5.82, -5.29, 28.24], [-8.21, -4.75, 7.31], [-8.2, -4.48, 8.86], [-0.91, -2.82, 9.16], [-2.74, -4.93, 9.29], [-8.2, -12.26, 9.93], [-2.74, -1.54, 10.25], [-8.2, -5.51, 10.74], [-8.2, -9.77, 10.95], [-2.73, -5.14, 11.21], [-8.2, -11.35, 11.32], [-2.73, -3.64, 11.8], [-10.03, -11.66, 11.84], [-0.91, -1.38, 12.09], [-8.2, -7.85, 12.56], [-2.73, -6.24, 12.52], [-8.2, -11.38, 13.4], [-2.73, -9.32, 13.49], [-0.91, -1.62, 13.72], [-10.03, -10.95, 13.76], [-8.2, -3.23, 14.04], [-2.73, -1.14, 14.05], [-8.2, -6.55, 14.72], [-2.73, -4.75, 14.99], [-10.03, -11.21, 15.41], [-0.91, -0.83, 15.6], [-8.2, -8.96, 15.82], [-2.73, -1.11, 16.08], [-8.2, -7.38, 16.19], [-2.73, -2.69, 16.45], [-2.73, -7.09, 16.67], [-8.2, -4.94, 16.87], [-8.2, -11.02, 17.28], [-2.73, -0.28, 17.56], [-8.2, -7.38, 18.24], [-10.03, -9.47, 18.29], [-8.2, -4.69, 18.52], [-2.73, -7.85, 18.58], [-0.91, -3.06, 18.82], [-2.73, -5.15, 18.87], [-8.2, -12.26, 19.55], [-2.73, -1.52, 19.82], [-2.73, -7.6, 20.24], [-8.2, -5.44, 20.43], [-8.2, -9.85, 20.65], [-2.73, -5.15, 20.91], [-8.2, -11.42, 21.02], [-2.73, -3.58, 21.29], [-10.03, -11.71, 21.5], [-0.91, -1.33, 21.7], [-8.2, -7.79, 22.12], [-2.73, -5.99, 22.39], [-8.21, -11.51, 23.2], [-9.99, -9.38, 23.02], [-0.9, -1.06, 23.35], [-10.03, -10.98, 23.34], [-0.95, -2.54, 24.11], [-2.73, -0.64, 23.9], [-8.13, -5.48, 24.34], [-2.72, -4.14, 24.01], [-10.1, -11.02, 25.2], [-0.96, -0.42, 26.07], [-8.25, -8.12, 25.03], [-2.77, -0.14, 25.92], [-8.19, -6.58, 25.65], [-2.08, -2.2, 27.8], [-2.79, -6.04, 25.78], [-8.23, -10.08, 26.43], [-6.28, -11.97, 27.8], [-8.22, -6.48, 27.71], [-9.66, -8.8, 27.99], [-2.76, -7.01, 27.42], [-3.13, -5.02, 28.12], [-7.61, -2.76, 40.69], [-5.38, -2.06, 39.35], [-7.61, -2.76, 37.63], [-5.38, -2.06, 36.08], [-7.62, -2.74, 34.4], [-5.4, -2.04, 32.77], [-7.63, -2.73, 31.07], [-5.54, -1.99, 29.5], [-1.94, -5.55, 40.69], [-7.0, -4.85, 39.35], [-1.94, -5.54, 37.63], [-7.0, -4.85, 36.08], [-1.95, -5.53, 34.43], [-7.02, -4.81, 32.84], [-1.95, -5.57, 31.24], [-7.12, -4.89, 29.67], [-4.78, -4.15, 40.69], [-2.55, -3.46, 39.35], [-4.78, -4.15, 37.63], [-2.55, -3.45, 36.08], [-4.78, -4.14, 34.42], [-2.56, -3.43, 32.72], [-4.81, -4.13, 31.19], [-2.6, -3.43, 29.24], [-3.56, -8.33, 40.69], [-8.62, -7.63, 39.35], [-3.56, -8.33, 37.63], [-8.62, -7.63, 36.08], [-3.56, -8.34, 34.43], [-8.63, -7.64, 32.84], [-3.55, -8.33, 31.22], [-8.66, -7.72, 29.57], [-6.4, -6.94, 40.69], [-4.17, -6.24, 39.35], [-6.4, -6.94, 37.63], [-4.17, -6.24, 36.08], [-6.39, -6.93, 34.42], [-4.16, -6.22, 32.8], [-6.42, -6.95, 31.22], [-4.21, -6.08, 29.47], [-5.18, -11.12, 40.69], [-10.24, -10.42, 39.35], [-5.18, -11.12, 37.63], [-10.24, -10.42, 36.08], [-5.17, -11.14, 34.41], [-10.24, -10.44, 32.79], [-5.15, -11.13, 31.11], [-10.19, -10.46, 29.45], [-8.02, -9.73, 40.69], [-5.79, -9.03, 39.35], [-8.02, -9.72, 37.63], [-5.79, -9.02, 36.08], [-8.01, -9.74, 34.43], [-5.77, -9.05, 32.87], [-7.99, -9.75, 31.19], [-5.75, -8.99, 29.72], [-3.16, -1.37, 40.69], [-0.93, -0.67, 39.35], [-3.15, -1.37, 37.63], [-0.93, -0.67, 36.08], [-3.15, -1.37, 34.4], [-0.92, -0.68, 32.67], [-3.18, -1.36, 31.11], [-0.93, -0.7, 28.39], [-9.64, -12.51, 40.69], [-7.41, -11.81, 39.35], [-9.64, -12.51, 37.63], [-7.41, -11.81, 36.08], [-9.64, -12.51, 34.41], [-7.4, -11.85, 32.81], [-9.61, -12.5, 31.12], [-7.23, -11.88, 29.61]], "relaxed_positions_A": [[-4.56, -4.75, 7.31], [-4.56, -4.48, 8.86], [-4.56, -2.82, 9.16], [-6.38, -4.93, 9.29], [-4.56, -12.26, 9.93], [-6.38, -1.54, 10.25], [-4.56, -5.51, 10.74], [-4.55, -9.77, 10.95], [-6.38, -5.14, 11.21], [-4.56, -11.35, 11.32], [-6.38, -3.64, 11.8], [-6.38, -11.66, 11.84], [-4.56, -1.38, 12.09], [-4.56, -7.85, 12.56], [-6.38, -6.24, 12.52], [-4.56, -11.38, 13.4], [-6.38, -9.32, 13.49], [-4.56, -1.62, 13.72], [-6.38, -10.95, 13.76], [-4.56, -3.23, 14.04], [-6.38, -1.14, 14.05], [-4.56, -6.55, 14.72], [-6.38, -4.75, 14.99], [-6.38, -11.21, 15.41], [-4.56, -0.83, 15.6], [-4.56, -8.96, 15.82], [-6.38, -1.11, 16.08], [-4.56, -7.38, 16.19], [-6.38, -2.69, 16.45], [-6.38, -7.09, 16.67], [-4.56, -4.94, 16.87], [-4.56, -11.02, 17.28], [-6.38, -0.28, 17.56], [-4.56, -7.38, 18.24], [-6.38, -9.47, 18.29], [-4.56, -4.69, 18.52], [-6.38, -7.85, 18.58], [-4.56, -3.06, 18.82], [-6.38, -5.15, 18.87], [-4.56, -12.26, 19.55], [-6.38, -1.52, 19.82], [-6.38, -7.6, 20.24], [-4.56, -5.44, 20.43], [-4.56, -9.85, 20.65], [-6.38, -5.15, 20.91], [-4.56, -11.42, 21.02], [-6.38, -3.58, 21.29], [-6.38, -11.71, 21.5], [-4.56, -1.33, 21.7], [-4.56, -7.79, 22.12], [-6.38, -5.99, 22.39], [-4.54, -11.49, 23.15], [-6.4, -9.31, 23.04], [-4.53, -1.06, 23.38], [-6.38, -10.93, 23.29], [-4.38, -2.53, 24.19], [-6.38, -0.78, 23.94], [-4.82, -5.51, 24.31], [-6.39, -3.8, 23.8], [-6.27, -10.96, 25.22], [-4.53, -0.23, 25.98], [-4.27, -8.17, 24.55], [-6.35, -0.15, 26.1], [-4.5, -6.76, 25.36], [-6.3, -1.49, 27.77], [-6.26, -7.01, 25.94], [-4.51, -9.83, 26.43], [-10.43, -11.47, 27.76], [-4.34, -7.42, 27.26], [-6.41, -8.95, 27.94], [-6.2, -7.09, 27.81], [-5.68, -5.43, 28.27], [-8.21, -4.75, 7.31], [-8.2, -4.48, 8.86], [-0.91, -2.82, 9.16], [-2.74, -4.93, 9.29], [-8.2, -12.26, 9.93], [-2.74, -1.54, 10.25], [-8.2, -5.51, 10.74], [-8.2, -9.77, 10.95], [-2.73, -5.14, 11.21], [-8.2, -11.35, 11.32], [-2.73, -3.64, 11.8], [-10.03, -11.66, 11.84], [-0.91, -1.38, 12.09], [-8.2, -7.85, 12.56], [-2.73, -6.24, 12.52], [-8.2, -11.38, 13.4], [-2.73, -9.32, 13.49], [-0.91, -1.62, 13.72], [-10.03, -10.95, 13.76], [-8.2, -3.23, 14.04], [-2.73, -1.14, 14.05], [-8.2, -6.55, 14.72], [-2.73, -4.75, 14.99], [-10.03, -11.21, 15.41], [-0.91, -0.83, 15.6], [-8.2, -8.96, 15.82], [-2.73, -1.11, 16.08], [-8.2, -7.38, 16.19], [-2.73, -2.69, 16.45], [-2.73, -7.09, 16.67], [-8.2, -4.94, 16.87], [-8.2, -11.02, 17.28], [-2.73, -0.28, 17.56], [-8.2, -7.38, 18.24], [-10.03, -9.47, 18.29], [-8.2, -4.69, 18.52], [-2.73, -7.85, 18.58], [-0.91, -3.06, 18.82], [-2.73, -5.15, 18.87], [-8.2, -12.26, 19.55], [-2.73, -1.52, 19.82], [-2.73, -7.6, 20.24], [-8.2, -5.44, 20.43], [-8.2, -9.85, 20.65], [-2.73, -5.15, 20.91], [-8.2, -11.42, 21.02], [-2.73, -3.58, 21.29], [-10.03, -11.71, 21.5], [-0.91, -1.33, 21.7], [-8.2, -7.79, 22.12], [-2.73, -5.99, 22.39], [-8.2, -11.49, 23.23], [-9.97, -9.39, 22.95], [-0.93, -1.06, 23.35], [-10.0, -10.97, 23.32], [-1.08, -2.54, 24.11], [-2.71, -0.56, 23.88], [-7.92, -5.26, 24.84], [-2.71, -4.26, 24.16], [-10.08, -11.05, 25.19], [-0.93, -0.5, 26.13], [-8.4, -8.12, 24.95], [-2.73, -0.11, 25.86], [-8.15, -6.68, 25.74], [-1.96, -2.36, 27.86], [-2.81, -6.16, 25.74], [-8.18, -10.08, 26.47], [-6.33, -12.09, 27.82], [-8.03, -6.58, 27.8], [-9.52, -8.74, 28.05], [-2.6, -6.88, 27.48], [-2.99, -5.12, 28.19], [-7.55, -2.81, 40.75], [-5.32, -2.11, 39.41], [-7.55, -2.81, 37.69], [-5.32, -2.11, 36.14], [-7.56, -2.79, 34.47], [-5.33, -2.09, 32.85], [-7.57, -2.8, 31.14], [-5.51, -1.98, 29.56], [-1.87, -5.6, 40.75], [-6.94, -4.9, 39.41], [-1.87, -5.6, 37.69], [-6.94, -4.9, 36.14], [-1.89, -5.58, 34.5], [-6.96, -4.86, 32.91], [-1.86, -5.6, 31.31], [-6.98, -4.94, 29.75], [-4.71, -4.2, 40.75], [-2.48, -3.51, 39.41], [-4.71, -4.2, 37.69], [-2.48, -3.5, 36.14], [-4.72, -4.19, 34.49], [-2.5, -3.49, 32.82], [-4.74, -4.16, 31.25], [-2.51, -3.47, 29.38], [-3.49, -8.38, 40.75], [-8.56, -7.69, 39.41], [-3.49, -8.38, 37.69], [-8.56, -7.68, 36.14], [-3.49, -8.38, 34.5], [-8.56, -7.68, 32.92], [-3.49, -8.38, 31.3], [-8.63, -7.77, 29.69], [-6.33, -6.99, 40.75], [-4.1, -6.29, 39.41], [-6.33, -6.99, 37.69], [-4.1, -6.29, 36.14], [-6.33, -6.98, 34.5], [-4.11, -6.27, 32.89], [-6.35, -6.98, 31.31], [-4.11, -6.16, 29.59], [-5.12, -11.17, 40.75], [-10.18, -10.47, 39.41], [-5.11, -11.17, 37.69], [-10.18, -10.47, 36.14], [-5.1, -11.19, 34.48], [-10.16, -10.49, 32.86], [-5.05, -11.17, 31.19], [-10.15, -10.55, 29.53], [-7.95, -9.78, 40.75], [-5.72, -9.08, 39.41], [-7.95, -9.77, 37.69], [-5.72, -9.08, 36.14], [-7.95, -9.79, 34.49], [-5.71, -9.11, 32.95], [-7.93, -9.81, 31.27], [-5.7, -9.06, 29.83], [-3.09, -1.42, 40.75], [-0.86, -0.72, 39.41], [-3.09, -1.42, 37.69], [-0.86, -0.72, 36.14], [-3.08, -1.42, 34.48], [-0.86, -0.73, 32.76], [-3.13, -1.44, 31.18], [-0.91, -0.77, 28.29], [-9.57, -12.56, 40.75], [-7.34, -11.86, 39.41], [-9.57, -12.56, 37.69], [-7.34, -11.86, 36.14], [-9.57, -12.56, 34.48], [-7.33, -11.9, 32.88], [-9.52, -12.53, 31.18], [-7.13, -11.94, 29.67]], "largest_force_eV_per_A": 0.064}, "notes_on_the_results": {"known_limit": "Against measurements of liquid metals on crystals with a gap, this method's works of separation did worse than predicting no change. They are those of ideal, clean faces, and can be many times the measured ones, above all on diamond, SiC and nitrides. ", "warnings": ["SrV₂O₆'s bare levels, and so the dipole, are those of its partly filled plane, and may be far from a real surface's. So may the line-up, where the crystals hardly bond.", "The Fermi level has reached r²SCAN's own conduction band, whose carriers hold it back, so the barriers are less sure. The edges are read just behind the relaxed atoms.", "The joined cell has rearranged, moving an atom of O in SrV₂O₆ by 3.0 Å and an atom of Hf in HfRu by 1.3 Å, and another search could end elsewhere.", "The crystals have begun to react or mix, and the values include that. These atoms have lost at least half of their shortest bonds to their own crystal, and are bonded to the other: 2 O of SrV₂O₆ (from V to Hf) and 1 Hf of HfRu (from Ru to O)."]}, "run_times": ["structure search with the learned potential PET-MAD and D3 (216 atoms): 993 s on 16 vCPUs (AMD EPYC).", "r²SCAN+rVV10 potentials and edges of a bulk crystal in our DFT code (36 atoms): 26 s on 16 vCPUs (Intel Xeon).", "HSE06 band edges of a bulk crystal in our DFT code (36 atoms): 17 s on 60 vCPUs (AMD EPYC).", "r²SCAN+rVV10 relaxation of a slab in our DFT code, 4 runs (72 to 216 atoms): 359 to 3,748 s each on 16 vCPUs (Intel Xeon).", "r²SCAN+rVV10 single point of a slab in our DFT code, 2 runs (144 to 216 atoms): 348 to 594 s each on 60 vCPUs (Intel Xeon).", "r²SCAN+rVV10 single point of a slab in our DFT code (72 atoms): 205 s on 16 vCPUs (Intel Xeon)."]}